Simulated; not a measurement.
{"material": "F-43m CdSe(110) on Fd-3m Mg₂GeO₄(110)", "family": "junctions of semiconductors and insulators", "design": {"substrate": "Mg2GeO4", "film": "CdSe F-43m", "fit": 1}, "method": "One abrupt interface between two stoichiometric slabs in vacuum, at 0 K, with the film strained to the substrate. Indices are on the axes of each space group's standard setting. Each crystal was relaxed beforehand in r²SCAN+rVV10 in VASP. The learned potential PET-MAD ranked its faces and endings, and with D3 chose the arrangement, and but for magnetic metals and some other magnets set the film's thinning and inner displacements and each slab's far face, which DFT holds as they are. r²SCAN+rVV10 in our DFT code (PAW, 480 eV, dipole correction) relaxed up to 6 Å on each side of the interface, and the same atoms of each slab alone, for up to three pairs of endings. The values are those of the pair with the highest work of separation less the cost of its two cuts, which is the potential's less what the bare slabs gain in DFT. Band edges are those of the unstrained bulk crystals in HSE06, plus any spin–orbit shift from r²SCAN in VASP, lined up by the atoms' potentials in each slab's middle, and followed to the interface along any field there.", "check_against_measurements": {"summary": "The valence offsets were compared with published measurements on 103 pairs, whatever face was measured, and the conduction offsets on 40, many of them derived from measured gaps. They were 0.91 and 0.93 eV off (root mean square). Half of the valence offsets were within 0.38 eV, but 19 missed by over 1 eV, and the worst by 3.9 eV. Sorted afterwards, those with a face that is said to be made neutral by a partly filled plane, or with a warning of a field, did no better than predicting no change, and those with a gap of over 6 eV were about 1.2 eV off. The work and the dipole are unchecked. About a fifth of the library was added after this comparison: most of its magnets, ordered alloys and semimetals, every crystal of over 24 atoms, and those with Pr, Nd or a noble gas.", "properties": {"valence offset": {"bar": "missed, with a mean error in a change of 0.92 eV, against a bar of 0.35 and 1.76 for predicting no change", "least_change_taken_as_resolved": "0.95 eV"}, "conduction offset": {"bar": "missed, with a mean error in a change of 0.70 eV, against a bar of 0.35 and 1.42 for predicting no change", "least_change_taken_as_resolved": "0.95 eV"}}}, "known_limit": "Our DFT code often warns that a k-mesh, which is shifted off Γ, lacks the crystal's symmetry. For 107 bulk crystals with that warning, the HSE06 gaps were within 0.1 eV of VASP's. Its effect on the slabs is untested.", "warnings": ["Nothing tests how far the two crystals would react in time, or whether this interface could be grown. Other faces, endings or oxygen contents can give very different values."], "caution": "Some of these results are doubtful; see the notes after them.", "substrate": {"formula": "Mg2GeO4", "space_group": "Fd-3m", "lattice_lengths_A": [8.221, 8.221, 8.221], "face": "(110)", "cells_in_the_ending": 1, "outer_planes_before_relaxing": "MgO₂, Mg₂Ge₂O₄ at 1.5 Å, Mg₂O₄ at 2.9 Å (the cut goes through a plane of Mg₂O₄, and leaves it partly filled, with MgO₂)", "on_the_relaxed_bare_face": "each element's outermost atom lies at a depth of 0.0 Å for Mg, 0.0 Å for O and 1.4 Å for Ge", "hse06_gap_eV": 5.25, "r2scan_rvv10_gap_without_spin_orbit_coupling_eV": 4.12, "spin_orbit_coupling_included": true, "bare_ionisation_energy_eV": 8.78, "bare_electron_affinity_eV": 3.53}, "film": {"formula": "CdSe", "space_group": "F-43m", "lattice_lengths_A": [6.111, 6.111, 6.111], "face": "(110)", "cells_in_the_ending": 1, "outer_planes_before_relaxing": "CdSe, CdSe at 2.2 Å", "on_the_relaxed_bare_face": "each element's outermost atom lies at a depth of 0.0 Å for Se and 0.8 Å for Cd", "note": "The lattice lengths are the unstrained crystal's, and the bare levels the strained film's.", "hse06_gap_eV": 1.39, "r2scan_rvv10_gap_without_spin_orbit_coupling_eV": 1.01, "spin_orbit_coupling_included": true, "bare_ionisation_energy_eV": 6.12, "bare_electron_affinity_eV": 4.73}, "fit": "2 cells of CdSe(110) on 1 of Mg₂GeO₄(110), with [001] along [1-10], in 47.8 Å² and 142 atoms; the film is strained by −4.9% and −4.9% in the plane and +5.2% along its normal", "values": {"valence_offset_eV": 1.99, "conduction_offset_eV": -1.87, "work_of_separation_J_per_m2": 1.32, "shortest_distance_across_A": 2.13, "interface_dipole_eV": -0.67, "alignment": "straddling (type I), with the lower conduction edge in CdSe and the higher valence edge in CdSe"}, "standard_errors": {}, "definitions": {"valence_offset_eV": "The film's valence edge less the substrate's.", "conduction_offset_eV": "The film's conduction edge less the substrate's.", "work_of_separation_J_per_m2": "The energy to part the interface into two relaxed slabs, with the film still strained.", "shortest_distance_across_A": "The shortest distance between an atom of the substrate and one of the film.", "interface_dipole_eV": "How far joining raises the film's levels against the substrate's, from where a common vacuum level puts them."}, "search": ["the learned potential PET-MAD, with D3's dispersion, relaxed 32 placings of 2 pairs of endings, and has a work of separation of 1.33 J/m² for this one", "Mg₂GeO₄ ends, before relaxing and in one cell of its face, in MgO₂, Mg₂Ge₂O₄ at 1.5 Å, Mg₂O₄ at 2.9 Å (the cut goes through a plane of Mg₂O₄, and leaves it partly filled, with MgO₂)", "CdSe ends, before relaxing and in one cell of its face, in CdSe, CdSe at 2.2 Å"], "other_endings": ["in the same DFT with Mg₂GeO₄ ending in another arrangement of the same planes, which ranks 0.35 J/m² behind: valence offset +3.15 eV, conduction offset −0.71 eV, dipole +1.36 eV and work of separation 0.95 J/m², with a bare ionisation energy of 7.90 eV for Mg₂GeO₄ and Cd–O nearest across (its joined cell's furthest atom, of Mg, moved 1.26 Å; less sure, for a rearranged joined cell and a rearranged bare slab)"], "bonding": "shortest distance across 2.13 Å (Cd–O, the film's atom first); contacts within 1.17 times their covalent radii and 0.7 Å of both atoms' shortest: Cd–O 6.3 per nm² at 2.13–2.40 Å, Se–Ge 2.1 per nm² at 2.47 Å, Se–Mg 2.1 per nm² at 2.84 Å", "structure": {"cell_A": [[5.813, 0.0, 0.0], [0.0, 8.221, 0.0], [0.0, 0.0, 57.6]], "symbols": "O Mg O Mg Mg Ge Ge O O O O O O Mg Mg O O Mg Mg Ge Ge O O O O O O Mg Mg O O Mg Mg Ge Ge O O O O O O Mg Mg O O Mg Mg Ge Ge O O O O O O Mg Mg O O Mg Mg Ge Ge O O O O O O Mg Mg O O Mg Mg Ge Ge O O O O O O Mg Mg O O Mg Mg Ge Ge O O O O O Mg O Cd Se Cd Se Cd Se Cd Se Cd Se Cd Se Cd Se Cd Se Cd Se Cd Se Cd Se Cd Se Cd Se Cd Se Cd Se Cd Se Cd Se Cd Se Cd Se Cd Se Cd Se Cd Se", "substrate_atoms": 98, "positions_from_the_learned_potential_A": [[2.91, 1.04, 6.64], [2.9, 7.4, 6.67], [2.9, 5.51, 6.73], [1.59, 5.01, 8.05], [4.22, 5.01, 8.04], [0.0, 8.01, 8.52], [2.9, 2.06, 8.02], [4.33, 3.07, 8.13], [4.4, 7.19, 8.05], [1.48, 3.07, 8.13], [1.41, 7.19, 8.05], [2.91, 5.16, 9.6], [5.81, 5.19, 9.45], [5.81, 3.1, 9.42], [2.91, 7.17, 9.56], [2.91, 0.98, 9.56], [5.81, 1.07, 9.63], [4.32, 1.07, 11.02], [1.49, 1.07, 11.02], [2.91, 4.1, 11.01], [5.81, 6.11, 10.99], [1.42, 7.19, 10.97], [1.44, 3.1, 11.02], [4.39, 7.2, 10.97], [4.37, 3.1, 11.02], [0.0, 1.03, 12.46], [2.91, 1.03, 12.46], [2.91, 7.19, 12.46], [5.81, 3.08, 12.46], [5.81, 5.14, 12.47], [2.91, 5.14, 12.47], [1.45, 5.14, 13.92], [4.36, 5.14, 13.92], [0.0, 0.0, 13.92], [2.91, 2.06, 13.92], [4.36, 3.08, 13.92], [4.36, 7.19, 13.92], [1.45, 3.08, 13.92], [1.46, 7.19, 13.92], [2.91, 5.14, 15.37], [5.81, 5.14, 15.37], [5.81, 3.08, 15.37], [2.91, 7.19, 15.37], [2.91, 1.03, 15.37], [5.81, 1.03, 15.37], [4.36, 1.03, 16.82], [1.45, 1.03, 16.82], [2.91, 4.11, 16.82], [0.0, 6.17, 16.82], [1.46, 7.2, 16.82], [1.45, 3.08, 16.82], [4.36, 7.2, 16.82], [4.36, 3.08, 16.82], [5.81, 1.03, 18.27], [2.91, 1.03, 18.27], [2.91, 7.19, 18.28], [0.0, 3.08, 18.28], [0.0, 5.14, 18.28], [2.91, 5.14, 18.28], [1.45, 5.14, 19.73], [4.36, 5.14, 19.73], [0.0, 0.0, 19.73], [2.91, 2.06, 19.73], [4.36, 3.08, 19.73], [4.36, 7.19, 19.73], [1.45, 3.08, 19.73], [1.46, 7.19, 19.73], [2.91, 5.14, 21.18], [0.0, 5.14, 21.18], [0.0, 3.08, 21.18], [2.91, 7.19, 21.18], [2.91, 1.03, 21.19], [0.0, 1.03, 21.19], [4.37, 1.03, 22.64], [1.45, 1.04, 22.63], [2.9, 4.1, 22.62], [0.0, 6.15, 22.65], [1.44, 7.19, 22.62], [1.44, 3.08, 22.63], [4.38, 7.19, 22.62], [4.37, 3.08, 22.65], [0.02, 1.05, 24.15], [2.9, 1.01, 24.04], [2.92, 7.16, 24.03], [5.8, 3.1, 24.19], [0.02, 5.16, 24.15], [2.92, 5.14, 24.05], [1.57, 5.11, 25.61], [4.32, 5.12, 25.53], [0.04, 8.16, 25.52], [2.85, 2.11, 25.44], [4.32, 3.1, 25.58], [4.39, 7.2, 25.46], [1.47, 3.14, 25.47], [1.49, 7.18, 25.48], [3.0, 5.53, 26.94], [2.93, 7.49, 26.87], [2.88, 1.2, 26.93], [4.72, 6.95, 50.17], [0.21, 0.79, 50.96], [1.32, 0.79, 48.6], [2.91, 6.95, 48.35], [4.3, 6.94, 46.12], [0.08, 0.78, 46.23], [1.34, 0.77, 43.91], [2.93, 6.94, 43.91], [4.24, 6.94, 41.64], [0.02, 0.77, 41.64], [1.34, 0.77, 39.36], [2.93, 6.94, 39.36], [4.24, 6.94, 37.09], [0.02, 0.77, 37.09], [1.34, 0.77, 34.82], [2.93, 6.94, 34.81], [4.32, 7.06, 32.61], [0.21, 0.79, 32.39], [1.4, 1.0, 29.91], [2.82, 7.03, 30.46], [3.97, 5.42, 28.85], [5.69, 0.08, 27.96], [4.72, 2.84, 50.17], [0.21, 4.9, 50.96], [1.32, 4.9, 48.6], [2.91, 2.84, 48.35], [4.3, 2.83, 46.12], [0.08, 4.89, 46.23], [1.34, 4.88, 43.91], [2.93, 2.83, 43.91], [4.24, 2.83, 41.64], [0.02, 4.88, 41.64], [1.34, 4.88, 39.36], [2.93, 2.83, 39.36], [4.24, 2.83, 37.09], [0.02, 4.88, 37.09], [1.34, 4.88, 34.82], [2.93, 2.83, 34.81], [4.24, 2.66, 32.57], [5.7, 4.84, 32.65], [1.23, 4.91, 30.47], [3.07, 2.94, 30.23], [4.52, 2.42, 27.91], [0.34, 4.45, 28.05]], "relaxed_positions_A": [[2.91, 1.04, 6.64], [2.9, 7.4, 6.67], [2.9, 5.51, 6.73], [1.59, 5.01, 8.05], [4.22, 5.01, 8.04], [0.0, 8.01, 8.52], [2.9, 2.06, 8.02], [4.33, 3.07, 8.13], [4.4, 7.19, 8.05], [1.48, 3.07, 8.13], [1.41, 7.19, 8.05], [2.91, 5.16, 9.6], [5.81, 5.19, 9.45], [5.81, 3.1, 9.42], [2.91, 7.17, 9.56], [2.91, 0.98, 9.56], [5.81, 1.07, 9.63], [4.32, 1.07, 11.02], [1.49, 1.07, 11.02], [2.91, 4.1, 11.01], [5.81, 6.11, 10.99], [1.42, 7.19, 10.97], [1.44, 3.1, 11.02], [4.39, 7.2, 10.97], [4.37, 3.1, 11.02], [0.0, 1.03, 12.46], [2.91, 1.03, 12.46], [2.91, 7.19, 12.46], [5.81, 3.08, 12.46], [5.81, 5.14, 12.47], [2.91, 5.14, 12.47], [1.45, 5.14, 13.92], [4.36, 5.14, 13.92], [0.0, 0.0, 13.92], [2.91, 2.06, 13.92], [4.36, 3.08, 13.92], [4.36, 7.19, 13.92], [1.45, 3.08, 13.92], [1.46, 7.19, 13.92], [2.91, 5.14, 15.37], [5.81, 5.14, 15.37], [5.81, 3.08, 15.37], [2.91, 7.19, 15.37], [2.91, 1.03, 15.37], [5.81, 1.03, 15.37], [4.36, 1.03, 16.82], [1.45, 1.03, 16.82], [2.91, 4.11, 16.82], [0.0, 6.17, 16.82], [1.46, 7.2, 16.82], [1.45, 3.08, 16.82], [4.36, 7.2, 16.82], [4.36, 3.08, 16.82], [5.81, 1.03, 18.27], [2.91, 1.03, 18.27], [2.91, 7.19, 18.28], [0.0, 3.08, 18.28], [0.0, 5.14, 18.28], [2.91, 5.14, 18.28], [1.45, 5.14, 19.73], [4.36, 5.14, 19.73], [0.0, 0.0, 19.73], [2.91, 2.06, 19.73], [4.36, 3.08, 19.73], [4.36, 7.19, 19.73], [1.45, 3.08, 19.73], [1.46, 7.19, 19.73], [2.91, 5.14, 21.18], [0.0, 5.14, 21.18], [0.0, 3.08, 21.18], [2.91, 7.19, 21.18], [2.91, 1.03, 21.19], [0.0, 1.03, 21.19], [4.36, 1.03, 22.64], [1.45, 1.04, 22.63], [2.9, 4.1, 22.62], [0.0, 6.15, 22.65], [1.44, 7.19, 22.63], [1.44, 3.08, 22.63], [4.38, 7.19, 22.62], [4.37, 3.08, 22.66], [0.01, 1.05, 24.15], [2.9, 1.01, 24.05], [2.91, 7.16, 24.04], [5.8, 3.1, 24.19], [0.02, 5.16, 24.15], [2.92, 5.14, 24.05], [1.57, 5.1, 25.61], [4.32, 5.13, 25.53], [0.04, 8.15, 25.52], [2.84, 2.12, 25.45], [4.32, 3.1, 25.59], [4.38, 7.2, 25.46], [1.46, 3.14, 25.49], [1.49, 7.18, 25.49], [3.0, 5.53, 26.94], [2.93, 7.49, 26.87], [2.9, 1.2, 26.95], [4.73, 6.97, 50.21], [0.22, 0.81, 51.0], [1.33, 0.81, 48.64], [2.93, 6.97, 48.39], [4.31, 6.96, 46.16], [0.1, 0.8, 46.27], [1.35, 0.79, 43.95], [2.94, 6.96, 43.95], [4.25, 6.96, 41.68], [0.04, 0.79, 41.68], [1.35, 0.79, 39.4], [2.94, 6.96, 39.4], [4.25, 6.96, 37.13], [0.04, 0.79, 37.13], [1.35, 0.79, 34.85], [2.94, 6.96, 34.85], [4.33, 7.08, 32.64], [0.23, 0.81, 32.42], [1.41, 0.98, 29.91], [2.83, 7.02, 30.49], [3.91, 5.37, 28.86], [5.7, 0.05, 27.98], [4.73, 2.86, 50.21], [0.22, 4.92, 51.0], [1.33, 4.92, 48.64], [2.93, 2.86, 48.39], [4.31, 2.85, 46.16], [0.1, 4.91, 46.27], [1.35, 4.9, 43.95], [2.94, 2.85, 43.95], [4.25, 2.85, 41.68], [0.04, 4.9, 41.68], [1.35, 4.9, 39.4], [2.94, 2.85, 39.4], [4.25, 2.85, 37.13], [0.04, 4.9, 37.13], [1.35, 4.9, 34.85], [2.94, 2.85, 34.85], [4.24, 2.67, 32.59], [5.7, 4.86, 32.7], [1.23, 4.89, 30.53], [3.08, 2.92, 30.25], [4.58, 2.41, 27.88], [0.34, 4.48, 28.09]], "largest_force_eV_per_A": 0.041}, "notes_on_the_results": {"warnings": ["Mg₂GeO₄'s bare levels, and so the dipole, are those of its partly filled plane, and may be far from a real surface's. So may the line-up, where the crystals hardly bond.", "The joined cell has rearranged, moving an atom of Cd in CdSe by 1.8 Å, and another search could end elsewhere."]}, "run_times": ["structure search with the learned potential PET-MAD and D3 (142 atoms): 463 s on 16 vCPUs (AMD EPYC).", "r²SCAN+rVV10 potentials and edges of a bulk crystal in our DFT code, 2 runs (2 to 14 atoms): 4 to 6 s each on 16 vCPUs (AMD EPYC, Intel Xeon).", "HSE06 band edges of a bulk crystal in our DFT code, 2 runs (2 to 14 atoms): 11 to 12 s each on 16 vCPUs (AMD EPYC, Intel Xeon).", "r²SCAN+rVV10 relaxation of a slab in our DFT code, 5 runs (44 to 142 atoms): 42 to 918 s each on 16 vCPUs (AMD EPYC, Intel Xeon).", "r²SCAN+rVV10 single point of a slab in our DFT code, 5 runs (44 to 142 atoms): 63 to 433 s each on 16 vCPUs (AMD EPYC, Intel Xeon)."]}